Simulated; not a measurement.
{"formula": "Li2HfBr6", "space_group": "P-31c", "property": "orbital make-up of the electronic states", "method": {"name": "r²SCAN+rVV10, with Löwdin's projections of the states", "program": "our DFT code", "known_error": "In our tests on 61 crystals, our DFT code and VASP agreed within 0.05 eV on a centre and 1 point on a share nine times in ten, but another choice of orbitals often changes a share by 10 to 60% of itself, and typically moves a centre by 0.1 eV, or by 0.3 for an early metal's d and 0.7 for a metal's p."}, "notes": ["Our DFT code projects the states on free atoms' orbitals, made orthogonal by Löwdin's method, and our own script averages over energy, so counts and shares are approximate.", "A shell's centre is the mean energy of the middle 80% of its filled states, over all its element's atoms, and its marks are the means around their 10% and 90% points. Its count includes its share of the bonds, so a formally empty shell has one too.", "Energies are from the valence-band top, and states are counted down to −17 eV. A shell may have gaps between its marks, so its centre is a mean and needn't be a level. Weight in a distant band can pull a mark far out, and the centre too.", "The shares of the highest filled and the lowest empty state are means over any states that are degenerate with them. Those within 0.3 eV can differ, since a flatter band nearby can outweigh that state.", "The rest of the states lies in shells that aren't named, such as most elements' outer s, or in no orbital, as between the atoms. Most metals' empty p shells aren't projected on, so their neighbours' counts and shares take in part of that weight.", "These states are calculated without spin–orbit coupling, which would split Br 4p and Hf 5d.", "The remaining notes are on the crystal's structure and ground state.", "The gap of a halide in r²SCAN+rVV10 is typically 25 to 35% too narrow, by our tests.", "With spin–orbit coupling a gap in r²SCAN+rVV10 is usually too narrow, so it needn't be nearer the real one than the gap without."], "values": {"filled_shells": {"Hf 5d": {"electrons_per_atom": 2.5, "centre_eV": null, "lower_mark_eV": null, "upper_mark_eV": -1.5}, "Br 4p": {"electrons_per_atom": 5.4, "centre_eV": -1.54, "lower_mark_eV": -3.0, "upper_mark_eV": -0.3}}, "shares_within_0.3_eV_of_the_valence_band_top_percent": {"Br 4p": 99, "the rest": 1}, "shares_within_0.3_eV_of_the_conduction_band_bottom_percent": {"Hf 5d": 78, "Br 4p": 16, "the rest": 6}, "shares_of_the_highest_filled_state_percent": {"Br 4p": 99, "the rest": 1}, "shares_of_the_lowest_empty_state_percent": {"Hf 5d": 80, "Br 4p": 12, "the rest": 8}}, "structure": {"cell": {"a": 6.638, "c": 12.445}, "sites": [["Li", "2a", 0, 0, 0.25], ["Li", "2c", "1/3", "2/3", 0.25], ["Hf", "2d", "2/3", "1/3", 0.25], ["Br", "12i", 0.012, 0.3448, 0.6288]], "relaxed_in": "r²SCAN+rVV10", "starting_structure": "a guess, made by putting other elements into another crystal's structure, and relaxing or resizing it with learned potentials"}, "ground_state": {"method": "r²SCAN+rVV10", "program": "our DFT code", "energy_above_hull_meV_per_atom": 0, "magnetic_order": "none"}, "notes_on_the_results": {"notes": ["Part of Hf 5d lies far down, among the s bands, which pull its lower mark down to −11.7 eV, and can pull its centre too, which comes out at −3.14 eV, so neither is given as a value."]}, "run_times": {"this_property": ["Our DFT code, r²SCAN+rVV10 single point with density of states (18 atoms, 75 k-points, 500-point k-mesh for the density of states): 28 s on 16 vCPUs (Intel Xeon)."]}}